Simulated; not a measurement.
{"series": "Local modes of N_O–Ti_Mg in rock-salt MgO, by charge", "what_changes": "the charge", "about": "These values are gathered from the members' own records, and the series may have further members that aren't given here. A pair of members is compared in the methods that have both. The methods disagree on it if two put it in opposite orders, each by more than any stated margin, and it's otherwise too close to tell if one is within that margin. Signs are counted likewise. A percentage is null where the mean size is within the margin. Agreement between methods doesn't show that they're right.", "quantities": [{"quantity": "the harmonic wavenumber of the highest local vibrational mode of the defect's light atoms and their neighbours, in cm⁻¹", "methods_and_checks": ["Plane-wave PAW DFT in VASP, by finite displacements, in cells of 64 to 224 sites. Each method relaxes the defect itself, on one fixed lattice. A mode counts as local only outside the host's phonon bands, so a defect with none may still vibrate faster than one whose mode lies in a gap between them. Another method's value is for the mode that is highest in r²SCAN, though it may not be that method's own highest. It's r²SCAN's value times their ratio, which may be from a smaller cell or fewer k-points. A small v is a vacancy. For modes of heavier atoms, r²SCAN passed a check against 45 measured lines in semiconductors, with none in an oxide. It found no mode for one. Its harmonic values of the rest were 2.0% off on average and 9% at worst, and its changes between defects in one host were 8% off, with the right sign in 269 of the 270 that were over 3%. HSE06 was about 2% off, and PBEsol and RPBE 3 to 4% too low."], "members": [{"member": "0", "note": "In r²SCAN it lies 11% above the host's phonon bands. The light atom with the largest share is N (73%), which is nearest to Ti at 1.89 Å and Mg at 2.12 Å.", "r²SCAN": 780.0, "HSE06": 782.0, "PBEsol": 762.0, "RPBE": 770.0}, {"member": "+1", "note": "In r²SCAN it lies 18% above the host's phonon bands. The light atom with the largest share is N (74%), which is nearest to Ti at 1.81 Å and Mg at 2.15 Å.", "r²SCAN": 831.0, "HSE06": 848.0, "PBEsol": 809.0, "RPBE": 812.0}], "agreement": {"margin": 10.0, "all methods": {"on_each_member's_sign": {"agree": 2, "disagree": 0}, "on_each_pair's_order": {"agree": 1, "disagree": 0}}, "HSE06 against r²SCAN": {"on_each_member's_sign": {"agree": 2, "disagree": 0}, "on_each_pair's_order": {"agree": 1, "disagree": 0}, "mean_difference": 9.5, "mean_absolute_difference_as_percent_of_the_mean_size": 1.2, "mean_absolute_difference_in_changes_between_members_as_percent_of_their_mean_size": 29.4}, "PBEsol against r²SCAN": {"on_each_member's_sign": {"agree": 2, "disagree": 0}, "on_each_pair's_order": {"agree": 1, "disagree": 0}, "mean_difference": -20.0, "mean_absolute_difference_as_percent_of_the_mean_size": 2.5, "mean_absolute_difference_in_changes_between_members_as_percent_of_their_mean_size": 7.8}, "RPBE against r²SCAN": {"on_each_member's_sign": {"agree": 2, "disagree": 0}, "on_each_pair's_order": {"agree": 1, "disagree": 0}, "mean_difference": -14.5, "mean_absolute_difference_as_percent_of_the_mean_size": 1.8, "mean_absolute_difference_in_changes_between_members_as_percent_of_their_mean_size": 17.6}}}]}